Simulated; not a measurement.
{"series": "Wet etching by water, helped by NH₃, with 3 further water molecules: Si–H, with OH or SiH₃ on the centre", "what_changes": "the number of SiH₃ groups on the centre", "about": "These values are gathered from the members' own records, and the series may have further members that aren't given here. A pair of members is compared in the methods that have both. The methods disagree on it if two put it in opposite orders, each by more than any stated margin, and it's otherwise too close to tell if one is within that margin. Signs are counted likewise. A percentage is null where the mean size is within the margin. Agreement between methods doesn't show that they're right.", "quantities": [{"quantity": "the free-energy barrier at 25 °C, in kJ/mol, as the largest rise from the separate reactants, their complex or an intermediate", "methods_and_checks": ["Each cluster is a free molecule, whose name gives the bond that breaks after a dash, or as atoms 1 and 2 of its SMILES, and one step's rate isn't a film's etch rate. The functionals' values are def2-TZVPD single points by PySCF 2.15.1, in SMD water unless another continuum is named, on B3LYP-D4's structures, which a learned potential proposed, and with B3LYP-D4's vibrations. Any CCSD(T) is Psi4 1.11's DLPNO, with MP2's correction to the basis limit and ωB97M-V's solvation. The separate reactants are the cluster alone, and the etchant with its waters, each at 1 mol/L but for water, which is pure. Every method's barrier is along the path whose top is the lowest found by ωB97M-V, though it may start from a minimum beside that path, and every method's highest free energy is on that same path, which needn't be the lowest by the other methods. These calculations missed their check against measurements. ωB97M-V's barriers are 13 kJ/mol (17%) off on average for molecules in water, and order 49 of 53 clearly different pairs rightly, but its differences are about as far off as the measured ones are large. Against films' etch rates it's 27 kJ/mol (30%) off for Si, Ge and their compounds, and 44 (54%) too low for metals' oxides. It orders only 24 of 35 clear pairs of films rightly, and wrongly makes nitride faster than silica in dilute HF, and Ge slower than Si in H₂O₂.", "Water's own path also runs in such a bath, so a barrier above water's doesn't mean that this etchant slows the step."], "members": [{"member": "Si(OH)₃–H", "note": "Associative.", "ωB97M-V": 76.8, "PBE0-D3(BJ)": 69.7, "r²SCAN-D4": 63.0, "LC-ωPBE-D3(BJ)": 78.3, "CCSD(T)": 90.7, "ωB97M-V in C-PCM": 81.7}, {"member": "Si(SiH₃)(OH)₂–H", "note": "Associative.", "ωB97M-V": 69.2, "PBE0-D3(BJ)": 57.5, "r²SCAN-D4": 44.9, "LC-ωPBE-D3(BJ)": 69.5, "CCSD(T)": 81.4, "ωB97M-V in C-PCM": 71.2}, {"member": "Si(SiH₃)₂(OH)–H", "note": "Associative. Its record lists a doubt.", "ωB97M-V": 72.6, "PBE0-D3(BJ)": 67.1, "r²SCAN-D4": 58.7, "LC-ωPBE-D3(BJ)": 73.2, "CCSD(T)": 88.6, "ωB97M-V in C-PCM": 79.4}, {"member": "Si(SiH₃)₃–H", "note": "Associative.", "ωB97M-V": 108.9, "PBE0-D3(BJ)": 95.5, "r²SCAN-D4": 88.4, "LC-ωPBE-D3(BJ)": 105.1, "ωB97M-V in C-PCM": 114.7}], "agreement": {"margin": 4.0, "all methods": {"on_each_member's_sign": {"agree": 4, "disagree": 0}, "on_each_pair's_order": {"agree": 4, "disagree": 0, "too_close_to_tell": 2}}, "PBE0-D3(BJ) against ωB97M-V": {"on_each_member's_sign": {"agree": 4, "disagree": 0}, "on_each_pair's_order": {"agree": 4, "disagree": 0, "too_close_to_tell": 2}, "mean_difference": -9.43, "mean_absolute_difference_as_percent_of_the_mean_size": 11.5, "mean_absolute_difference_in_changes_between_members_as_percent_of_their_mean_size": 23.0}, "r²SCAN-D4 against ωB97M-V": {"on_each_member's_sign": {"agree": 4, "disagree": 0}, "on_each_pair's_order": {"agree": 5, "disagree": 0, "too_close_to_tell": 1}, "mean_difference": -18.1, "mean_absolute_difference_as_percent_of_the_mean_size": 22.1, "mean_absolute_difference_in_changes_between_members_as_percent_of_their_mean_size": 30.9}, "LC-ωPBE-D3(BJ) against ωB97M-V": {"on_each_member's_sign": {"agree": 4, "disagree": 0}, "on_each_pair's_order": {"agree": 5, "disagree": 0, "too_close_to_tell": 1}, "mean_difference": -0.35, "mean_absolute_difference_as_percent_of_the_mean_size": 1.9, "mean_absolute_difference_in_changes_between_members_as_percent_of_their_mean_size": 13.1}, "ωB97M-V in C-PCM against ωB97M-V": {"on_each_member's_sign": {"agree": 4, "disagree": 0}, "on_each_pair's_order": {"agree": 4, "disagree": 0, "too_close_to_tell": 2}, "mean_difference": 4.88, "mean_absolute_difference_as_percent_of_the_mean_size": 6.0, "mean_absolute_difference_in_changes_between_members_as_percent_of_their_mean_size": 12.4}, "CCSD(T) against ωB97M-V": {"on_each_member's_sign": {"agree": 3, "disagree": 0}, "on_each_pair's_order": {"agree": 1, "disagree": 0, "too_close_to_tell": 2}, "mean_difference": 14.0, "mean_absolute_difference_as_percent_of_the_mean_size": 19.3, "mean_absolute_difference_in_changes_between_members_as_percent_of_their_mean_size": 50.0}}}, {"quantity": "the path's highest free energy above the separate reactants at 25 °C, in kJ/mol", "methods_and_checks": ["Each cluster is a free molecule, whose name gives the bond that breaks after a dash, or as atoms 1 and 2 of its SMILES, and one step's rate isn't a film's etch rate. The functionals' values are def2-TZVPD single points by PySCF 2.15.1, in SMD water unless another continuum is named, on B3LYP-D4's structures, which a learned potential proposed, and with B3LYP-D4's vibrations. Any CCSD(T) is Psi4 1.11's DLPNO, with MP2's correction to the basis limit and ωB97M-V's solvation. The separate reactants are the cluster alone, and the etchant with its waters, each at 1 mol/L but for water, which is pure. Every method's barrier is along the path whose top is the lowest found by ωB97M-V, though it may start from a minimum beside that path, and every method's highest free energy is on that same path, which needn't be the lowest by the other methods. These calculations missed their check against measurements. ωB97M-V's barriers are 13 kJ/mol (17%) off on average for molecules in water, and order 49 of 53 clearly different pairs rightly, but its differences are about as far off as the measured ones are large. Against films' etch rates it's 27 kJ/mol (30%) off for Si, Ge and their compounds, and 44 (54%) too low for metals' oxides. It orders only 24 of 35 clear pairs of films rightly, and wrongly makes nitride faster than silica in dilute HF, and Ge slower than Si in H₂O₂.", "Water's own path also runs in such a bath, so a barrier above water's doesn't mean that this etchant slows the step."], "members": [{"member": "Si(OH)₃–H", "ωB97M-V": 76.8, "PBE0-D3(BJ)": 69.7, "r²SCAN-D4": 63.0, "LC-ωPBE-D3(BJ)": 78.3, "CCSD(T)": 90.7, "ωB97M-V in C-PCM": 81.7}, {"member": "Si(SiH₃)(OH)₂–H", "ωB97M-V": 69.2, "PBE0-D3(BJ)": 57.5, "r²SCAN-D4": 44.9, "LC-ωPBE-D3(BJ)": 69.5, "CCSD(T)": 81.4, "ωB97M-V in C-PCM": 71.2}, {"member": "Si(SiH₃)₂(OH)–H", "ωB97M-V": 72.6, "PBE0-D3(BJ)": 67.1, "r²SCAN-D4": 58.7, "LC-ωPBE-D3(BJ)": 73.2, "CCSD(T)": 88.6, "ωB97M-V in C-PCM": 79.4}, {"member": "Si(SiH₃)₃–H", "ωB97M-V": 108.9, "PBE0-D3(BJ)": 95.5, "r²SCAN-D4": 88.4, "LC-ωPBE-D3(BJ)": 105.1, "ωB97M-V in C-PCM": 114.7}], "agreement": {"margin": 4.0, "all methods": {"on_each_member's_sign": {"agree": 4, "disagree": 0}, "on_each_pair's_order": {"agree": 4, "disagree": 0, "too_close_to_tell": 2}}, "PBE0-D3(BJ) against ωB97M-V": {"on_each_member's_sign": {"agree": 4, "disagree": 0}, "on_each_pair's_order": {"agree": 4, "disagree": 0, "too_close_to_tell": 2}, "mean_difference": -9.43, "mean_absolute_difference_as_percent_of_the_mean_size": 11.5, "mean_absolute_difference_in_changes_between_members_as_percent_of_their_mean_size": 23.0}, "r²SCAN-D4 against ωB97M-V": {"on_each_member's_sign": {"agree": 4, "disagree": 0}, "on_each_pair's_order": {"agree": 5, "disagree": 0, "too_close_to_tell": 1}, "mean_difference": -18.1, "mean_absolute_difference_as_percent_of_the_mean_size": 22.1, "mean_absolute_difference_in_changes_between_members_as_percent_of_their_mean_size": 30.9}, "LC-ωPBE-D3(BJ) against ωB97M-V": {"on_each_member's_sign": {"agree": 4, "disagree": 0}, "on_each_pair's_order": {"agree": 5, "disagree": 0, "too_close_to_tell": 1}, "mean_difference": -0.35, "mean_absolute_difference_as_percent_of_the_mean_size": 1.9, "mean_absolute_difference_in_changes_between_members_as_percent_of_their_mean_size": 13.1}, "ωB97M-V in C-PCM against ωB97M-V": {"on_each_member's_sign": {"agree": 4, "disagree": 0}, "on_each_pair's_order": {"agree": 4, "disagree": 0, "too_close_to_tell": 2}, "mean_difference": 4.88, "mean_absolute_difference_as_percent_of_the_mean_size": 6.0, "mean_absolute_difference_in_changes_between_members_as_percent_of_their_mean_size": 12.4}, "CCSD(T) against ωB97M-V": {"on_each_member's_sign": {"agree": 3, "disagree": 0}, "on_each_pair's_order": {"agree": 1, "disagree": 0, "too_close_to_tell": 2}, "mean_difference": 14.0, "mean_absolute_difference_as_percent_of_the_mean_size": 19.3, "mean_absolute_difference_in_changes_between_members_as_percent_of_their_mean_size": 50.0}}}]}